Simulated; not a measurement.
{"series": "Adsorption of N2H4 on H-ended (100) faces", "what_changes": "the semiconductor", "about": "These values are gathered from the members' own records, and the series may have further members that aren't given here. A pair of members is compared in the methods that have both. The methods disagree on it if two put it in opposite orders, each by more than any stated margin, and it's otherwise too close to tell if one is within that margin. Signs are counted likewise. A percentage is null where the mean size is within the margin. Agreement between methods doesn't show that they're right.", "quantities": [{"quantity": "adsorption energy, in eV", "methods_and_checks": ["Plane-wave PAW DFT, with one adsorbate in a periodic slab's cell. A learned potential proposed the poses, r²SCAN+rVV10 relaxed the best, and the other functionals took its lowest structure, which they relaxed again on metals and left as it was elsewhere, so another form may be lower in them. Each value is for the lowest structure found in which the adsorbate stays whole, counted from the clean slab and the free adsorbate, and is negative for binding. A member that reacted in every start, or in effect in its lowest structure, is missing. Reactions weren't searched for and no barrier was calculated, so a member with no remark on a lower product may be only metastable too. Members can also differ in their cell, as each one's coverage shows, and unlike surfaces in their slab's thickness and in how fully they're ended."], "members": [{"member": "Si(100)-(2×1), with one H on each dimer atom", "note": "0.8 per nm²; no bond to the surface; its class is unchecked against measurements", "r²SCAN+rVV10": -0.31, "rev-vdW-DF2": -0.28, "RPBE-D3": -0.26, "HSE06-D3": -0.31, "ωB97M-V": -0.34}, {"member": "Si₀.₅Ge₀.₅(100)-(2×1), with one H on each dimer atom", "note": "0.8 per nm²; no bond to the surface; its class is unchecked against measurements", "r²SCAN+rVV10": -0.34, "rev-vdW-DF2": -0.29, "RPBE-D3": -0.29, "HSE06-D3": -0.34, "ωB97M-V": -0.36}, {"member": "Ge(100)-(2×1), with one H on each dimer atom", "note": "0.8 per nm²; no bond to the surface; its class is unchecked against measurements", "r²SCAN+rVV10": -0.33, "rev-vdW-DF2": -0.27, "RPBE-D3": -0.28, "HSE06-D3": -0.33, "ωB97M-V": -0.35}], "agreement": {"margin": 0.05, "all methods": {"on_each_member's_sign": {"agree": 3, "disagree": 0}, "on_each_pair's_order": {"agree": 0, "disagree": 0, "too_close_to_tell": 3}}, "rev-vdW-DF2 against r²SCAN+rVV10": {"on_each_member's_sign": {"agree": 3, "disagree": 0}, "on_each_pair's_order": {"agree": 0, "disagree": 0, "too_close_to_tell": 3}, "mean_difference": 0.0467, "mean_absolute_difference_as_percent_of_the_mean_size": 14.3, "mean_absolute_difference_in_changes_between_members_as_percent_of_their_mean_size": null}, "RPBE-D3 against r²SCAN+rVV10": {"on_each_member's_sign": {"agree": 3, "disagree": 0}, "on_each_pair's_order": {"agree": 0, "disagree": 0, "too_close_to_tell": 3}, "mean_difference": 0.05, "mean_absolute_difference_as_percent_of_the_mean_size": 15.3, "mean_absolute_difference_in_changes_between_members_as_percent_of_their_mean_size": null}, "HSE06-D3 against r²SCAN+rVV10": {"on_each_member's_sign": {"agree": 3, "disagree": 0}, "on_each_pair's_order": {"agree": 0, "disagree": 0, "too_close_to_tell": 3}, "mean_difference": 0.0, "mean_absolute_difference_as_percent_of_the_mean_size": 0.0, "mean_absolute_difference_in_changes_between_members_as_percent_of_their_mean_size": null}, "ωB97M-V against r²SCAN+rVV10": {"on_each_member's_sign": {"agree": 3, "disagree": 0}, "on_each_pair's_order": {"agree": 0, "disagree": 0, "too_close_to_tell": 3}, "mean_difference": -0.0233, "mean_absolute_difference_as_percent_of_the_mean_size": 7.1, "mean_absolute_difference_in_changes_between_members_as_percent_of_their_mean_size": null}}}]}